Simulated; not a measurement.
{"title": "Diffusion of Br through CoSi, as an interstitial", "series": ["Br in silicides, between the sites", "Light impurities in CoSi, between the sites"], "method": "Plane-wave PAW DFT in VASP 6.6.1, in a neutral periodic cell of the ideal crystal, of fixed size, with no spin–orbit coupling. The supercells have no spin, though PBEsol tested the guest's main structures for a moment. The learned potentials PET-OMat-S 1.0 and PET-MAD-S 1.6 proposed structures and shaped the optimiser's steps, and give none of the values. r²SCAN relaxed them with quicker settings: a coarse 2×2×2 k-mesh, a smearing of 0.2 eV, a cutoff of 400 eV, and softer PAW datasets, some with fewer semicore shells. Those also gave the guest's force constants, by central differences with the host held still. Its final energies are single points at 500 eV, with the recommended or harder datasets, on a 5×5×5 mesh in the coarse mesh's density (Harris's energy), extrapolated from a smearing of 0.1 eV to none. For those each structure was given any symmetry that it had within 0.1 Å, and stretched to those datasets' lattice, which was relaxed at 800 eV. r²SCAN+rVV10, PBEsol and RPBE gave single points at those structures on the coarse mesh, stretched to each one's own lattice (for r²SCAN+rVV10 only to first order, by the pressure), and take r²SCAN's correction for the mesh and its force constants. Each relaxed its own gases and elements.", "search": "Between them the potentials found 34 forms and tried 140 paths. r²SCAN's runs on those that could matter numbered 60 for single points, 2 for relaxations and 12 for searches for saddles. Each new saddle that converged was followed down to its ends. Twenty random cases were searched again, harder and from another seed but with the same potentials. They gave no path that was over 0.02 eV (1%) lower. The guest may push out a host atom that stays near, but the crystal has no other defect. In a real film, grain boundaries are often much faster than the lattice.", "definitions": "A migration barrier is the highest saddle of the lowest path found on which the guest can travel without end in those directions, over its lowest form. Directions are on the conventional cell's three axes. The diffusivity is a lone interstitial's, from harmonic transition-state theory for each hop found, summed over the crystal's network of them. It counts only the guest's own vibrations, and leaves out the host's, tunnelling, recrossing, expansion, melting and changes of phase. The theory fails where a barrier is under a few kT, and an error of 0.1 eV is 0.75 decades at 400 °C. The activation energy and D₀ are those of the tangent to ln D against 1/kT. The permeability is the interstitials' steady flux times a film's thickness, with 1 bar of each named gas on one side and no guest on the other. It assumes a dilute solution, surfaces in equilibrium with the gases, and that no compound of the guest forms, so under a reactive gas it's only a coefficient, to be scaled down to the guest's real activity. A relaxation volume is the defect's swelling of the crystal at a fixed shape: the rise in the cell's pressure times its volume, over the bulk modulus for an even scaling of the perfect crystal. A free crystal's can differ much where the crystal is anisotropic or its atoms shift under pressure, and a small one even in sign. The strain energy is roughly what the even swelling would release, and hasn't been taken off.", "known_errors": "We found no sound measurement for this sort of guest and host, so these values are unchecked. In tests, a still finer mesh moved barriers by up to 0.04 eV (3%) in eight cases, harder datasets at 600 eV by up to 0.01 eV (1%) in six, and a self-consistent density by as much in five. The fine mesh's own correction can be 0.2 eV (about 10%), so the path that the coarse one chose may not be quite the lowest. The cell's size wasn't tested. Relaxation volumes come from the coarse mesh, and were up to 12% off for five interstitials, and probably about 20% for copper's vacancy, though one doubtful test gave 50%. A hop that seemed to lie well under the highest had only one single point, which can miss its top.", "doubts": ["Some of these results are doubtful; see the notes after them."], "host": {"name": "CoSi", "structure": "FeSi type", "space_group": "P2_13 (198)", "r²SCAN lattice constants, Å": [4.384, 4.384, 4.384], "r²SCAN bulk modulus, under a uniform stretch with no relaxation, GPa": 252, "supercell": "128 sites, about 12 Å or more from their images", "formation energy, eV per atom": {"r²SCAN": -0.51, "r²SCAN+rVV10": -0.53, "PBEsol": -0.74, "RPBE": -0.56}, "r²SCAN mean Bader charges, e": {"Co": -0.54, "Si": 0.54}}, "traps": "In r²SCAN, the Co vacancy binds this guest by 4.11 eV. In r²SCAN, the Si vacancy binds this guest by 8.21 eV. With vacancies in equilibrium, r²SCAN has at most about 10^-41 of the guests as interstitials at 400 °C. So a measured diffusivity would be that much lower, unless the guest moves faster with vacancies, which wasn't calculated. Such traps lower the effective diffusivity, but not the steady permeation by interstitials.", "values": {"migration barrier in all three dimensions, eV": {"static": {"r²SCAN": 1.02, "r²SCAN+rVV10": 1.02, "PBEsol": 0.99, "RPBE": 0.96}, "with zero-point energies": {"r²SCAN": 1.01, "r²SCAN+rVV10": 1.01, "PBEsol": 0.99, "RPBE": 0.96}}, "agreement": "r²SCAN, r²SCAN+rVV10, PBEsol and RPBE put the lowest static barrier from 0.96 to 1.02 eV, a spread of 6% of r²SCAN's value.", "diffusivity": {"log₁₀ D, with D in m²/s": {"100 °C": {"r²SCAN": -20.9, "r²SCAN+rVV10": -20.9, "PBEsol": -20.6, "RPBE": -20.1}, "400 °C": {"r²SCAN": -14.9, "r²SCAN+rVV10": -14.9, "PBEsol": -14.7, "RPBE": -14.4}, "800 °C": {"r²SCAN": -12.1, "r²SCAN+rVV10": -12.1, "PBEsol": -12.0, "RPBE": -11.8}}, "activation energy at 400 °C, eV": {"r²SCAN": 0.99, "r²SCAN+rVV10": 0.99, "PBEsol": 0.97, "RPBE": 0.94}, "log₁₀ D₀ at 400 °C, with D₀ in m²/s": {"r²SCAN": -7.5, "r²SCAN+rVV10": -7.5, "PBEsol": -7.4, "RPBE": -7.4}}, "log₁₀ of the permeability, in atoms m⁻¹ s⁻¹": {"under Br₂": {"100 °C": {"r²SCAN": -147.4, "r²SCAN+rVV10": -146.3, "PBEsol": -135.1, "RPBE": -135.0}, "400 °C": {"r²SCAN": -74.2, "r²SCAN+rVV10": -73.6, "PBEsol": -67.4, "RPBE": -67.3}, "800 °C": {"r²SCAN": -40.3, "r²SCAN+rVV10": -39.9, "PBEsol": -36.0, "RPBE": -36.0}}, "under HBr and H₂": {"100 °C": {"r²SCAN": -155.1, "r²SCAN+rVV10": -153.9, "PBEsol": -142.7, "RPBE": -141.9}, "400 °C": {"r²SCAN": -78.7, "r²SCAN+rVV10": -78.0, "PBEsol": -71.8, "RPBE": -71.3}, "800 °C": {"r²SCAN": -43.3, "r²SCAN+rVV10": -42.8, "PBEsol": -38.9, "RPBE": -38.6}}}}, "the lowest form, in r²SCAN": {"form": "The guest lies 0.77 Å from the nearest site, which is one of Co. Site with no atom of its own within 0.7 Å: Co (0.8 Å from the guest). An atom of Co (2.1 Å from the guest) lies off the sites, or shares one.", "guest's nearest atoms' distances, Å": {"Co": [2.09, 2.24, 2.42], "Si": [2.26, 2.4, 2.52]}, "guest's Bader charge, e": -0.71, "guest's Bader volume, Å³": 15.3, "quanta of the guest's vibrations, meV": [24, 27, 37], "relaxation volume, Å³": 31.0, "strain energy of the fixed cell, eV": 0.56, "atoms around the guest (x y z from it, Å)": "Co 0.59 1.44 1.39; Co 0.54 -0.77 -2.03; Si 0.55 -2.05 0.79; Si -2.05 -0.82 -0.94; Co 1.71 1.40 -1.00; Si -0.47 1.44 -2.02; Si 2.30 0.33 1.54; Co -1.81 -1.71 1.29; Co 0.45 -0.84 2.71; Si 2.66 -0.88 -1.01; Si -2.68 0.55 1.22; Si 0.47 3.11 0.24; Co -2.67 1.40 -0.97; Si -0.63 1.44 2.99; Co -1.77 2.68 1.28"}, "the highest saddle for travel in all three dimensions, in r²SCAN": {"on a hop in which": "an atom of Co moves 1.87 Å and the guest moves 1.21 Å", "form": "The guest lies 1.27 Å from the nearest site, which is one of Co. Sites with no atom of their own within 0.7 Å: Co (1.3 Å from the guest), Si (1.5 Å from the guest). An atom of Co (2.0 Å from the guest) lies off the sites, or shares one. An atom of Si (2.2 Å from the guest) lies off the sites, or shares one.", "guest's nearest atoms' distances, Å": {"Co": [2.04, 2.1], "Si": [2.19, 2.2, 2.62]}, "guest's Bader charge, e": -0.85, "guest's Bader volume, Å³": 15.2, "quanta of the guest's vibrations, meV": [29, 30, 45], "relaxation volume, Å³": 31.4, "strain energy of the fixed cell, eV": 0.58, "atoms around the guest (x y z from it, Å)": "Co 1.73 -0.86 -0.66; Co -1.18 0.36 1.70; Si 0.11 2.18 -0.08; Si -1.62 -0.65 -1.35; Si 1.13 0.28 2.34; Si 1.13 0.41 -2.47; Si 0.37 -2.78 -0.12; Co -2.06 1.76 -0.98; Co 0.23 -1.87 2.27; Co 0.21 -1.91 -2.32; Si -1.95 -1.87 1.38; Co 2.46 1.71 -0.98; Si 2.42 -1.87 1.29; Co -3.29 -0.51 0.05; Co 0.24 2.55 2.17; Co -1.07 0.38 -3.21; Si -1.95 2.52 1.33; Co 0.25 2.61 -2.27; Co 3.25 0.34 1.25; Co -1.94 -2.76 -0.92"}, "path": {"about": "These hops can be repeated without end, with any steps between forms that differ by under 0.35 Å, which are taken to have no barrier and aren't listed. Energies here are r²SCAN's with the quicker settings, which can be 0.1 eV or more off, over form A, which is the lowest. A form with no energy wasn't fully relaxed in DFT, and its shape may be a learned potential's.", "forms": {"A": {"energy, eV": 0.0, "form": "The guest lies 0.77 Å from the nearest site, which is one of Co. Site with no atom of its own within 0.7 Å: Co (0.8 Å from the guest). An atom of Co (2.1 Å from the guest) lies off the sites, or shares one.", "guest's nearest atoms' distances, Å": {"Co": [2.09, 2.24, 2.42], "Si": [2.26, 2.4, 2.52]}}, "B": {"energy, eV": null, "form": "The guest lies 1.15 Å from the nearest site, which is one of Si. Site with no atom of its own within 0.7 Å: Si (1.2 Å from the guest). An atom of Si (2.2 Å from the guest) lies off the sites, or shares one.", "guest's nearest atoms' distances, Å": {"Co": [2.08, 2.09, 2.52], "Si": [2.17, 2.21]}}, "C": {"energy, eV": null, "form": "The guest lies 0.81 Å from the nearest site, which is one of Co. Sites with no atom of their own within 0.7 Å: Co (0.8 Å from the guest), Si (2.2 Å from the guest). An atom of Co (2.2 Å from the guest) lies off the sites, or shares one. An atom of Si (2.7 Å from the guest) lies off the sites, or shares one.", "guest's nearest atoms' distances, Å": {"Co": [2.15, 2.24, 2.37], "Si": [2.31, 2.47, 2.53, 2.66]}}, "D": {"energy, eV": null, "form": "The guest is on a site of Co, 0.51 Å from its centre. An atom of Co (2.2 Å from the guest) lies off the sites, or shares one.", "guest's nearest atoms' distances, Å": {"Co": [2.16, 2.47, 2.75], "Si": [2.33, 2.36, 2.54, 2.6, 2.74, 2.78]}}}, "hops": [{"from": "A", "to": "B", "in which": "an atom of Co moves 1.4 Å", "top, eV": 0.85}, {"from": "B", "to": "C", "in which": "an atom of Co moves 1.53 Å", "top, eV": 0.88}, {"from": "C", "to": "D", "top, eV": null, "note": "No saddle was shown to join these forms. The path is a learned potential's or a straight one, which DFT checked only by single points."}, {"from": "D", "to": "B", "in which": "an atom of Co moves 1.87 Å and the guest moves 1.21 Å", "top, eV": 0.98}, {"from": "B", "to": "A", "in which": "an atom of Co moves 1.4 Å", "top, eV": 0.85}]}, "notes_on_the_results": {"doubts": ["The fixed cell holds 0.56 eV of strain with the lowest interstitial, and in a larger one its energy would probably be lower by half of that or more.", "The fixed cell holds 0.58 eV of strain with the highest saddle, and in a larger one its energy would probably be lower by half of that or more.", "At a limiting saddle it's mostly the host's atoms that move, so its prefactor assumes a quantum of 20 meV for them.", "A hop on the path lies only a little under the highest by a single point, and its saddle wasn't converged, so that barrier might be higher."]}, "run_times": ["a perfect crystal, relaxed in r²SCAN in VASP, 4 runs (2 to 8 atoms): 74 to 259 s each on 32 vCPUs (AMD EPYC, Intel Xeon).", "a perfect crystal, relaxed in PBEsol in VASP, 3 runs (2 to 8 atoms): 35 to 140 s each on 32 vCPUs (AMD EPYC, Intel Xeon).", "a perfect crystal, relaxed in RPBE in VASP, 3 runs (2 to 8 atoms): 33 to 172 s each on 32 vCPUs (AMD EPYC, Intel Xeon).", "a perfect crystal, relaxed in r²SCAN+rVV10 in VASP, 3 runs (2 to 8 atoms): 77 to 322 s each on 32 vCPUs (AMD EPYC, Intel Xeon).", "a reference gas, relaxed in r²SCAN in VASP, with its vibrations, 3 runs (2 atoms): 171 to 225 s each on 16 vCPUs (AMD EPYC).", "a reference gas, relaxed in PBEsol in VASP, with its vibrations, 3 runs (2 atoms): 78 to 195 s each on 16 vCPUs (AMD EPYC).", "a reference gas, relaxed in RPBE in VASP, with its vibrations, 3 runs (2 atoms): 80 to 177 s each on 16 vCPUs (AMD EPYC).", "a reference gas, relaxed in r²SCAN+rVV10 in VASP, with its vibrations, 3 runs (2 atoms): 389 to 766 s each on 16 vCPUs (AMD EPYC).", "single points in r²SCAN and r²SCAN+rVV10 in VASP, with Bader charges by critic2, and r²SCAN's levels on the fine mesh, 7 runs (128 to 129 atoms): 3,190 to 9,083 s each on 32 vCPUs (AMD EPYC, Intel Xeon).", "a PBEsol single point in VASP, on the coarse mesh, 7 runs (128 to 129 atoms): 763 to 937 s each on 16 vCPUs (AMD EPYC, Intel Xeon).", "a RPBE single point in VASP, on the coarse mesh, 7 runs (128 to 129 atoms): 929 to 1,649 s each on 16 vCPUs (AMD EPYC, Intel Xeon).", "a search for forms and paths with the learned potential PET-OMat-S 1.0, which only proposes structures (129 atoms): 1,183 s on 8 vCPUs (AMD EPYC).", "a search for forms and paths with the learned potential PET-MAD-S 1.6, which only proposes structures (129 atoms): 2,250 s on 8 vCPUs (AMD EPYC).", "the choice of the next runs, with any further paths from the learned potential PET-OMat-S 1.0, 10 runs: 2 to 152 s each on 4 vCPUs (AMD EPYC, Intel Xeon).", "a r²SCAN single point in VASP, to screen a proposed structure, 60 runs (129 atoms): 794 to 2,704 s each on 16 vCPUs (AMD EPYC, Intel Xeon).", "a r²SCAN relaxation in VASP, with the guest's force constants, 2 runs (129 atoms): 2,610 to 3,909 s each on 32 vCPUs (AMD EPYC).", "a r²SCAN search for a saddle in VASP, with the guest's force constants and a descent to its ends, 10 runs (129 atoms): 2,600 to 18,348 s each on 32 vCPUs (AMD EPYC).", "a r²SCAN search for a saddle in VASP, from an elastic band, with the guest's force constants and a descent to its ends, 2 runs (129 atoms): 7,054 to 13,139 s each on 32 vCPUs (AMD EPYC).", "PBEsol single points in VASP, with and without spin, 2 runs (129 atoms): 2,136 to 2,711 s each on 16 vCPUs (AMD EPYC)."]}